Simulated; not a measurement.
{"material": "C2/m Ga₂O₃(100) on Imma Zn₂SnO₄(001) [spinel (100)]", "family": "junctions of semiconductors and insulators", "design": {"substrate": "Zn2SnO4", "film": "Ga2O3", "fit": 1}, "method": "One abrupt interface between two stoichiometric slabs in vacuum, at 0 K, with the film strained to the substrate. Indices are on the axes of each space group's standard setting. Each crystal was relaxed beforehand in r²SCAN+rVV10 in VASP. The learned potential PET-MAD ranked its faces and endings, and with D3 chose the arrangement, and but for magnetic metals and some other magnets set the film's thinning and inner displacements and each slab's far face, which DFT holds as they are. r²SCAN+rVV10 in our DFT code (PAW, 480 eV, dipole correction) relaxed up to 6 Å on each side of the interface, and the same atoms of each slab alone, for up to three pairs of endings. The values are those of the pair with the highest work of separation less the cost of its two cuts, which is the potential's less what the bare slabs gain in DFT. That pair's bare substrate is then looked up in a table, made once beforehand, of the slabs that this library's calculations relaxed for the same cut of that face. The lowest in the same cell and on the same k-mesh is taken, unless one on another mesh, or in a smaller cell that tiles this one, is clearly lower. Any with more paired anions is passed over. The table's slab is run as it stands, in this cell and on this k-mesh, and here it's 0.30 J/m² lower than the search's own. So the work of separation, the substrate's bare levels and the dipole are that slab's. The bare film is the search's own, and may not be its lowest. The field that carries the joined cell's band edges to the interface is still fitted with the search's own slab. Band edges are those of the unstrained bulk crystals in HSE06, plus any spin–orbit shift, lined up by the atoms' potentials in each slab's middle, and followed to the interface along any field there. The spin–orbit shifts of Zn₂SnO₄ and Ga₂O₃ are from r²SCAN in VASP.", "check_against_measurements": {"summary": "The valence offsets were compared with published measurements on 103 pairs, whatever face was measured, and the conduction offsets on 40, many of them derived from measured gaps. They were 0.91 and 0.93 eV off (root mean square). Half of the valence offsets were within 0.38 eV, but 19 missed by over 1 eV, and the worst by 3.9 eV. Sorted afterwards, those with a face that is said to be made neutral by a partly filled plane, or with a warning of a field, did no better than predicting no change, and those with a gap of over 6 eV were about 1.2 eV off. The work and the dipole are unchecked. About a fifth of the library was added after this comparison: most of its magnets, ordered alloys and semimetals, every crystal of over 24 atoms, and those with Pr, Nd or a noble gas.", "properties": {"valence offset": {"bar": "missed, with a mean error in a change of 0.92 eV, against a bar of 0.35 and 1.76 for predicting no change", "least_change_taken_as_resolved": "0.95 eV"}, "conduction offset": {"bar": "missed, with a mean error in a change of 0.70 eV, against a bar of 0.35 and 1.42 for predicting no change", "least_change_taken_as_resolved": "0.95 eV"}}}, "known_limit": "Our DFT code often warns that a k-mesh, which is shifted off Γ, lacks the crystal's symmetry. For 107 bulk crystals with that warning, the HSE06 gaps were within 0.1 eV of VASP's. Its effect on the slabs is untested.", "warnings": ["Zn₂SnO₄ is a small ordered cell, which stands for a crystal whose mixed atoms are usually disordered. Its gap and band edges may differ from a random one's by a few tenths of an eV.", "Nothing tests how far the two crystals would react in time, or whether this interface could be grown. Other faces, endings or oxygen contents can give very different values."], "caution": "Some of these results are doubtful; see the notes after them.", "substrate": {"formula": "Zn2SnO4", "space_group": "Imma", "lattice_lengths_A": [5.984, 6.236, 8.66], "face": "(001)", "cells_in_the_ending": 1, "outer_planes_before_relaxing": "Zn, Zn₂O₄ at 0.9 Å, Zn at 1.9 Å", "on_the_relaxed_bare_face": "each element's outermost atom lies at a depth of 0.0 Å for O, 0.3 Å for Zn and 2.9 Å for Sn", "hse06_gap_eV": 2.82, "r2scan_rvv10_gap_without_spin_orbit_coupling_eV": 1.53, "spin_orbit_coupling_included": true, "bare_ionisation_energy_eV": 6.52, "bare_electron_affinity_eV": 3.7}, "film": {"formula": "Ga2O3", "space_group": "C2/m", "lattice_lengths_A": [12.235, 3.04, 5.807], "face": "(100)", "cells_in_the_ending": 1, "outer_planes_before_relaxing": "GaO₂, Ga at 1.0 Å, O₂ at 2.1 Å", "on_the_relaxed_bare_face": "each element's outermost atom lies at a depth of 0.0 Å for O and 0.3 Å for Ga", "note": "The lattice lengths are the unstrained crystal's, and the bare levels the strained film's.", "hse06_gap_eV": 4.17, "r2scan_rvv10_gap_without_spin_orbit_coupling_eV": 2.97, "spin_orbit_coupling_included": true, "bare_ionisation_energy_eV": 8.04, "bare_electron_affinity_eV": 3.87}, "fit": "2 cells of Ga₂O₃(100) on 1 of Zn₂SnO₄(001), with [001] along [100], in 37.3 Å² and 164 atoms; the film is strained by +3.1% and +2.6% in the plane and −2.9% along its normal", "values": {"valence_offset_eV": -1.05, "conduction_offset_eV": 0.3, "work_of_separation_J_per_m2": 2.06, "shortest_distance_across_A": 1.92, "interface_dipole_eV": 0.46, "alignment": "straddling (type I), with the lower conduction edge in Zn₂SnO₄ and the higher valence edge in Zn₂SnO₄"}, "standard_errors": {}, "definitions": {"valence_offset_eV": "The film's valence edge less the substrate's.", "conduction_offset_eV": "The film's conduction edge less the substrate's.", "work_of_separation_J_per_m2": "The energy to part the interface into two relaxed slabs, with the film still strained.", "shortest_distance_across_A": "The shortest distance between an atom of the substrate and one of the film.", "interface_dipole_eV": "How far joining raises the film's levels against the substrate's, from where a common vacuum level puts them."}, "search": ["the learned potential PET-MAD, with D3's dispersion, relaxed 32 placings of 2 pairs of endings, and has a work of separation of 2.30 J/m² for this one, against its own bare slabs", "Zn₂SnO₄ ends, before relaxing and in one cell of its face, in Zn, Zn₂O₄ at 0.9 Å, Zn at 1.9 Å", "Ga₂O₃ ends, before relaxing and in one cell of its face, in GaO₂, Ga at 1.0 Å, O₂ at 2.1 Å", "Zn₂SnO₄'s indices are on its ordered cell's axes, and its (001) is the (100) face of its parent spinel"], "other_endings": ["with Zn₂SnO₄ ending in Sn₂O₄, Zn at 1.2 Å, Zn₂O₄ at 2.2 Å, the search's own cells rank 0.33 J/m² behind in the same DFT, and that pair was taken no further"], "bonding": "shortest distance across 1.92 Å (Ga–O, the film's atom first); contacts within 1.17 times their covalent radii and 0.7 Å of both atoms' shortest: Ga–O 5.4 per nm² at 1.92 Å, O–Zn 10.7 per nm² at 2.10–2.16 Å, Ga–Zn 2.7 per nm² at 2.60 Å", "structure": {"cell_A": [[5.984, 0.0, 0.0], [0.0, 6.236, 0.0], [0.0, 0.0, 60.48]], "symbols": "O O Sn Sn O O Zn O O Zn Zn O O Zn O O Sn Sn O O Zn O O Zn Zn O O Zn O O Sn Sn O O Zn O O Zn Zn O O Zn O O Sn Sn O O Zn O O Zn Zn O O Zn O O Sn Sn O O Zn O O Zn Zn O O Zn O O Sn Sn O O Zn O O Zn Zn O O Zn O O Ga Ga O O Ga Ga O O O O Ga Ga O O Ga Ga O O O O Ga Ga O O Ga Ga O O O O Ga Ga O O Ga Ga O O O O Ga Ga O O Ga Ga O O O O Ga Ga O O Ga Ga O O O O Ga Ga O O Ga Ga O O O O Ga Ga O O Ga Ga O O", "substrate_atoms": 84, "positions_from_the_learned_potential_A": [[4.64, 4.68, 6.65], [1.34, 4.68, 6.65], [5.98, 6.23, 6.86], [5.98, 3.12, 6.86], [1.32, 1.56, 6.71], [4.66, 1.56, 6.71], [2.99, 4.67, 7.83], [5.98, 0.1, 8.87], [5.98, 3.01, 8.87], [1.52, 1.56, 8.86], [4.45, 1.56, 8.86], [2.99, 3.03, 8.98], [2.99, 0.08, 8.98], [5.98, 4.68, 9.89], [1.6, 1.56, 11.03], [4.38, 1.56, 11.03], [2.99, 3.12, 11.03], [2.99, 6.24, 11.03], [4.38, 4.68, 11.07], [1.6, 4.68, 11.07], [0.0, 1.56, 12.26], [2.99, 3.22, 13.07], [2.99, 6.13, 13.07], [4.49, 4.68, 13.2], [1.5, 4.68, 13.2], [0.0, 6.13, 13.33], [0.0, 3.22, 13.33], [2.99, 1.56, 14.14], [4.59, 4.68, 15.36], [1.4, 4.68, 15.36], [0.0, 0.0, 15.36], [0.0, 3.12, 15.36], [1.4, 1.56, 15.37], [4.59, 1.56, 15.37], [2.99, 4.68, 16.59], [0.0, 0.11, 17.4], [0.0, 3.01, 17.4], [1.5, 1.56, 17.53], [4.49, 1.56, 17.53], [2.99, 3.01, 17.66], [2.99, 0.11, 17.66], [0.0, 4.68, 18.47], [1.59, 1.56, 19.69], [4.39, 1.56, 19.69], [2.99, 3.12, 19.69], [2.99, 0.0, 19.69], [4.39, 4.68, 19.7], [1.59, 4.68, 19.7], [0.0, 1.56, 20.92], [2.99, 3.22, 21.73], [2.99, 6.13, 21.73], [4.49, 4.68, 21.86], [1.5, 4.68, 21.86], [0.0, 6.13, 21.99], [0.0, 3.22, 21.99], [2.99, 1.56, 22.8], [4.59, 4.68, 24.02], [1.4, 4.68, 24.02], [0.0, 0.0, 24.02], [0.0, 3.12, 24.02], [1.4, 1.56, 24.03], [4.59, 1.56, 24.03], [2.99, 4.68, 25.25], [0.0, 0.11, 26.06], [5.98, 3.01, 26.06], [1.49, 1.56, 26.2], [4.5, 1.56, 26.2], [2.99, 3.01, 26.29], [2.99, 0.11, 26.29], [0.0, 4.68, 27.12], [1.6, 1.56, 28.36], [4.38, 1.56, 28.36], [2.99, 3.14, 28.33], [2.99, 6.22, 28.33], [4.4, 4.68, 28.33], [1.58, 4.68, 28.33], [0.0, 1.56, 29.66], [3.0, 3.29, 30.35], [2.99, 6.07, 30.35], [4.56, 4.68, 30.54], [1.43, 4.68, 30.55], [0.01, 6.16, 30.73], [0.01, 3.2, 30.73], [2.98, 1.56, 31.13], [5.68, 3.11, 53.83], [3.14, 3.11, 53.81], [4.42, 1.55, 53.57], [1.41, 3.11, 53.04], [1.4, 1.55, 52.01], [4.44, 1.55, 51.69], [4.41, 3.11, 50.72], [1.54, 4.67, 50.08], [2.73, 3.11, 49.96], [0.1, 3.11, 49.89], [1.33, 1.54, 48.11], [4.64, 4.69, 48.02], [5.85, 3.14, 47.95], [2.98, 1.55, 47.19], [2.92, 3.11, 46.19], [0.02, 3.12, 46.05], [5.95, 1.56, 45.05], [3.08, 3.09, 44.29], [4.29, 1.54, 44.23], [1.61, 1.58, 44.13], [2.84, 3.1, 42.34], [0.15, 3.13, 42.25], [1.37, 1.58, 42.19], [4.48, 3.11, 41.43], [4.43, 1.55, 40.43], [1.52, 1.56, 40.28], [1.47, 3.12, 39.28], [4.58, 4.65, 38.52], [5.79, 3.1, 38.46], [3.11, 3.14, 38.37], [4.35, 1.56, 36.57], [1.63, 4.68, 36.49], [2.86, 3.14, 36.45], [5.98, 1.56, 35.64], [5.97, 3.1, 34.6], [3.04, 3.17, 34.57], [3.0, 1.56, 33.73], [5.98, 3.09, 32.65], [1.45, 1.56, 32.62], [4.53, 1.56, 32.61], [5.68, 6.23, 53.83], [3.14, 6.23, 53.81], [4.42, 4.67, 53.57], [1.41, 6.23, 53.04], [1.4, 4.67, 52.01], [4.44, 4.67, 51.69], [4.41, 6.23, 50.72], [1.54, 1.55, 50.08], [2.73, 6.22, 49.96], [0.1, 6.23, 49.89], [1.33, 4.66, 48.11], [4.64, 1.57, 48.02], [5.85, 0.02, 47.95], [2.98, 4.67, 47.19], [2.92, 6.23, 46.19], [0.02, 0.0, 46.05], [5.95, 4.68, 45.05], [3.08, 6.21, 44.29], [4.29, 4.66, 44.23], [1.61, 4.7, 44.13], [2.84, 6.22, 42.34], [0.15, 0.02, 42.25], [1.37, 4.7, 42.19], [4.48, 6.23, 41.43], [4.43, 4.67, 40.43], [1.52, 4.68, 40.28], [1.47, 0.0, 39.28], [4.58, 1.54, 38.52], [5.79, 6.22, 38.46], [3.11, 0.02, 38.37], [4.35, 4.68, 36.57], [1.67, 1.56, 36.45], [2.86, 6.21, 36.45], [5.97, 4.68, 35.6], [5.97, 0.02, 34.6], [3.04, 6.19, 34.56], [3.0, 4.68, 33.5], [5.98, 0.03, 32.65], [1.35, 4.68, 32.65], [4.64, 4.68, 32.63]], "relaxed_positions_A": [[4.64, 4.68, 6.65], [1.34, 4.68, 6.65], [5.98, 6.23, 6.86], [5.98, 3.12, 6.86], [1.32, 1.56, 6.71], [4.66, 1.56, 6.71], [2.99, 4.67, 7.83], [5.98, 0.1, 8.87], [5.98, 3.01, 8.87], [1.52, 1.56, 8.86], [4.45, 1.56, 8.86], [2.99, 3.03, 8.98], [2.99, 0.08, 8.98], [5.98, 4.68, 9.89], [1.6, 1.56, 11.03], [4.38, 1.56, 11.03], [2.99, 3.12, 11.03], [2.99, 6.24, 11.03], [4.38, 4.68, 11.07], [1.6, 4.68, 11.07], [0.0, 1.56, 12.26], [2.99, 3.22, 13.07], [2.99, 6.13, 13.07], [4.49, 4.68, 13.2], [1.5, 4.68, 13.2], [0.0, 6.13, 13.33], [0.0, 3.22, 13.33], [2.99, 1.56, 14.14], [4.59, 4.68, 15.36], [1.4, 4.68, 15.36], [0.0, 0.0, 15.36], [0.0, 3.12, 15.36], [1.4, 1.56, 15.37], [4.59, 1.56, 15.37], [2.99, 4.68, 16.59], [0.0, 0.11, 17.4], [0.0, 3.01, 17.4], [1.5, 1.56, 17.53], [4.49, 1.56, 17.53], [2.99, 3.01, 17.66], [2.99, 0.11, 17.66], [0.0, 4.68, 18.47], [1.59, 1.56, 19.69], [4.39, 1.56, 19.69], [2.99, 3.12, 19.69], [2.99, 0.0, 19.69], [4.39, 4.68, 19.7], [1.59, 4.68, 19.7], [0.0, 1.56, 20.92], [2.99, 3.22, 21.73], [2.99, 6.13, 21.73], [4.49, 4.68, 21.86], [1.5, 4.68, 21.86], [0.0, 6.13, 21.99], [0.0, 3.22, 21.99], [2.99, 1.56, 22.8], [4.59, 4.68, 24.02], [1.4, 4.68, 24.02], [0.0, 0.0, 24.02], [0.0, 3.12, 24.02], [1.4, 1.56, 24.03], [4.59, 1.56, 24.03], [2.99, 4.68, 25.25], [0.0, 0.11, 26.06], [5.99, 3.01, 26.06], [1.49, 1.56, 26.19], [4.5, 1.56, 26.19], [2.99, 3.01, 26.3], [2.99, 0.11, 26.3], [0.0, 4.68, 27.12], [1.6, 1.56, 28.36], [4.38, 1.56, 28.37], [2.99, 3.13, 28.33], [2.99, 6.22, 28.33], [4.4, 4.68, 28.34], [1.59, 4.68, 28.34], [0.0, 1.56, 29.65], [2.99, 3.29, 30.35], [2.99, 6.07, 30.35], [4.56, 4.68, 30.54], [1.43, 4.68, 30.54], [0.01, 6.16, 30.73], [0.01, 3.19, 30.73], [3.0, 1.56, 31.13], [5.68, 3.11, 53.83], [3.14, 3.11, 53.81], [4.41, 1.55, 53.56], [1.41, 3.11, 53.03], [1.4, 1.55, 52.01], [4.44, 1.55, 51.68], [4.4, 3.11, 50.72], [1.54, 4.66, 50.08], [2.73, 3.1, 49.96], [0.1, 3.11, 49.88], [1.33, 1.54, 48.1], [4.64, 4.69, 48.01], [5.85, 3.13, 47.95], [2.97, 1.55, 47.19], [2.92, 3.11, 46.19], [0.02, 3.12, 46.04], [5.95, 1.56, 45.04], [3.08, 3.09, 44.28], [4.29, 1.54, 44.22], [1.61, 1.57, 44.13], [2.83, 3.1, 42.34], [0.15, 3.13, 42.24], [1.37, 1.57, 42.18], [4.48, 3.11, 41.42], [4.43, 1.55, 40.42], [1.52, 1.56, 40.28], [1.47, 3.12, 39.28], [4.58, 4.65, 38.51], [5.79, 3.1, 38.45], [3.11, 3.13, 38.36], [4.34, 1.56, 36.56], [1.62, 4.68, 36.5], [2.86, 3.14, 36.45], [5.98, 1.56, 35.64], [5.97, 3.1, 34.6], [3.03, 3.17, 34.57], [2.99, 1.56, 33.73], [5.98, 3.09, 32.65], [1.45, 1.56, 32.63], [4.54, 1.56, 32.62], [5.68, 6.22, 53.83], [3.14, 6.22, 53.81], [4.41, 4.67, 53.56], [1.41, 6.22, 53.03], [1.4, 4.66, 52.01], [4.44, 4.66, 51.68], [4.4, 6.22, 50.72], [1.54, 1.55, 50.08], [2.73, 6.22, 49.96], [0.1, 6.23, 49.88], [1.33, 4.65, 48.1], [4.64, 1.57, 48.01], [5.85, 0.02, 47.95], [2.97, 4.67, 47.19], [2.92, 6.23, 46.19], [0.02, 0.0, 46.04], [5.95, 4.68, 45.04], [3.08, 6.21, 44.28], [4.29, 4.65, 44.22], [1.61, 4.69, 44.13], [2.83, 6.21, 42.34], [0.15, 0.01, 42.24], [1.37, 4.69, 42.18], [4.48, 6.23, 41.42], [4.43, 4.67, 40.42], [1.52, 4.68, 40.28], [1.47, 0.0, 39.28], [4.58, 1.53, 38.51], [5.79, 6.21, 38.45], [3.11, 0.02, 38.36], [4.35, 4.68, 36.57], [1.67, 1.56, 36.45], [2.86, 6.21, 36.45], [5.97, 4.68, 35.59], [5.97, 0.02, 34.6], [3.03, 6.19, 34.57], [3.0, 4.68, 33.5], [5.98, 0.03, 32.65], [1.35, 4.68, 32.65], [4.64, 4.68, 32.64]], "largest_force_eV_per_A": 0.075}, "notes_on_the_results": {"warnings": ["Alone, the slab of Zn₂SnO₄ has rearranged, moving an atom of Zn by 2.3 Å. Its bare levels are that slab's, and the work is measured against it.", "The method joins the film to the table's slab again only where under 0.5 J/m² of work is left, so this joined cell is the search's own, and may not be the lowest. A lower one would have a higher work, and could have another line-up and dipole.", "The comparison with measurements had each search's own bare slabs and joined cell, so it doesn't test a work that is found this way."]}, "run_times": ["structure search with the learned potential PET-MAD and D3 (164 atoms): 356 s on 16 vCPUs (AMD EPYC).", "r²SCAN+rVV10 potentials and edges of a bulk crystal in our DFT code, 2 runs (10 to 14 atoms): 6 to 10 s each on 16 vCPUs (AMD EPYC).", "HSE06 band edges of a bulk crystal in our DFT code, 2 runs (10 to 14 atoms): 10 to 15 s each on 16 vCPUs (AMD EPYC).", "r²SCAN+rVV10 relaxation of a slab in our DFT code, 5 runs (80 to 164 atoms): 115 to 1,212 s each on 16 vCPUs (Intel Xeon).", "r²SCAN+rVV10 single point of a slab in our DFT code, 5 runs (80 to 164 atoms): 57 to 264 s each on 16 vCPUs (Intel Xeon).", "r²SCAN+rVV10 single point of the table's slab in our DFT code (84 atoms): 36 s on 16 vCPUs (AMD EPYC).", "HSE06 band edges of Zn₂SnO₄, at listed points and over the zone, in our DFT code (14 atoms): 13 s on 16 vCPUs (Intel Xeon).", "HSE06 band edges of Ga₂O₃, at listed points and over the zone, in our DFT code (10 atoms): 12 s on 16 vCPUs (Intel Xeon)."]}